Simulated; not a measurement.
{"series": "A free film of tetragonal (P4₂/nmc) Hf0.5Zr0.5O2 with (100) faces, 8 layers of cations thick, at its crystal's own lattice, with n × (HCl taken up) on each face of the cell", "what_changes": "the number n", "about": "These values are gathered from the members' own records, and the series may have further members that aren't given here. A pair of members is compared in the methods that have both. The methods disagree on it if two put it in opposite orders, each by more than any stated margin, and it's otherwise too close to tell if one is within that margin. Signs are counted likewise. A percentage is null where the mean size is within the margin. Agreement between methods doesn't show that they're right.", "quantities": [{"quantity": "the mean surface energy of its two faces, against free HCl at 0 K, in J/m²", "methods_and_checks": ["Single points, in VASP unless another code is named, on r²SCAN+rVV10 structures that the learned potential PET-MAD searched, at 0 K with static nuclei. One-shot HSE06 is HSE06's energy and levels on r²SCAN+rVV10's orbitals, without self-consistency. It hasn't been checked against measurements. A search with twice the effort, from another seed, found a lower form, by over 0.02 J/m², in 3 of 34 films with an ending or moved ions that keep their phase. The largest gain was 0.09 J/m², or 8% of their mean surface energy. The records give the forms so found, but a film with no such start may have missed as much."], "members": [{"member": "n = 1", "note": "The bare film that its change counts from is only metastable, 0.30 J/m² over one that has left the phase, in r²SCAN+rVV10.", "r²SCAN+rVV10": 0.695, "r²SCAN": 0.514, "PBEsol": 0.475, "LDA": 0.57, "one-shot HSE06": 0.429}, {"member": "n = 3", "note": "The bare film that its change counts from is only metastable, 0.30 J/m² over one that has left the phase, in r²SCAN+rVV10. Some of its molecules are on no cation, and its levels depend on how those are turned, so they aren't compared.", "r²SCAN+rVV10": -0.342, "r²SCAN": -0.338, "PBEsol": -0.453, "LDA": -0.69, "one-shot HSE06": -0.278}], "agreement": {"margin": 0.02, "all methods": {"on_each_member's_sign": {"agree": 2, "disagree": 0}, "on_each_pair's_order": {"agree": 1, "disagree": 0}}, "r²SCAN against r²SCAN+rVV10": {"on_each_member's_sign": {"agree": 2, "disagree": 0}, "on_each_pair's_order": {"agree": 1, "disagree": 0}, "mean_difference": -0.0885, "mean_absolute_difference_as_percent_of_the_mean_size": 17.8, "mean_absolute_difference_in_changes_between_members_as_percent_of_their_mean_size": 17.8}, "PBEsol against r²SCAN+rVV10": {"on_each_member's_sign": {"agree": 2, "disagree": 0}, "on_each_pair's_order": {"agree": 1, "disagree": 0}, "mean_difference": -0.165, "mean_absolute_difference_as_percent_of_the_mean_size": 31.9, "mean_absolute_difference_in_changes_between_members_as_percent_of_their_mean_size": 10.5}, "LDA against r²SCAN+rVV10": {"on_each_member's_sign": {"agree": 2, "disagree": 0}, "on_each_pair's_order": {"agree": 1, "disagree": 0}, "mean_difference": -0.236, "mean_absolute_difference_as_percent_of_the_mean_size": 45.6, "mean_absolute_difference_in_changes_between_members_as_percent_of_their_mean_size": 21.5}, "one-shot HSE06 against r²SCAN+rVV10": {"on_each_member's_sign": {"agree": 2, "disagree": 0}, "on_each_pair's_order": {"agree": 1, "disagree": 0}, "mean_difference": -0.101, "mean_absolute_difference_as_percent_of_the_mean_size": 31.8, "mean_absolute_difference_in_changes_between_members_as_percent_of_their_mean_size": 31.8}}}, {"quantity": "the film's energy over the compound's usual crystal, against free HCl at 0 K, in meV per cation", "methods_and_checks": ["Single points, in VASP unless another code is named, on r²SCAN+rVV10 structures that the learned potential PET-MAD searched, at 0 K with static nuclei. One-shot HSE06 is HSE06's energy and levels on r²SCAN+rVV10's orbitals, without self-consistency. It hasn't been checked against measurements. A search with twice the effort, from another seed, found a lower form, by over 0.02 J/m², in 3 of 34 films with an ending or moved ions that keep their phase. The largest gain was 0.09 J/m², or 8% of their mean surface energy. The records give the forms so found, but a film with no such start may have missed as much."], "members": [{"member": "n = 1", "note": "The bare film that its change counts from is only metastable, 0.30 J/m² over one that has left the phase, in r²SCAN+rVV10.", "r²SCAN+rVV10": 295.7, "r²SCAN": 262.5, "PBEsol": 244.3, "LDA": 249.4, "one-shot HSE06": 249.8}, {"member": "n = 3", "note": "The bare film that its change counts from is only metastable, 0.30 J/m² over one that has left the phase, in r²SCAN+rVV10. Some of its molecules are on no cation, and its levels depend on how those are turned, so they aren't compared.", "r²SCAN+rVV10": -4.6, "r²SCAN": 15.9, "PBEsol": -24.4, "LDA": -115.3, "one-shot HSE06": 45.0}], "agreement": {"margin": 3.0, "all methods": {"on_each_member's_sign": {"agree": 1, "disagree": 1}, "on_each_pair's_order": {"agree": 1, "disagree": 0}}, "r²SCAN against r²SCAN+rVV10": {"on_each_member's_sign": {"agree": 1, "disagree": 1}, "on_each_pair's_order": {"agree": 1, "disagree": 0}, "mean_difference": -6.35, "mean_absolute_difference_as_percent_of_the_mean_size": 17.9, "mean_absolute_difference_in_changes_between_members_as_percent_of_their_mean_size": 17.9}, "PBEsol against r²SCAN+rVV10": {"on_each_member's_sign": {"agree": 2, "disagree": 0}, "on_each_pair's_order": {"agree": 1, "disagree": 0}, "mean_difference": -35.6, "mean_absolute_difference_as_percent_of_the_mean_size": 23.7, "mean_absolute_difference_in_changes_between_members_as_percent_of_their_mean_size": 10.5}, "LDA against r²SCAN+rVV10": {"on_each_member's_sign": {"agree": 2, "disagree": 0}, "on_each_pair's_order": {"agree": 1, "disagree": 0}, "mean_difference": -78.5, "mean_absolute_difference_as_percent_of_the_mean_size": 52.3, "mean_absolute_difference_in_changes_between_members_as_percent_of_their_mean_size": 21.4}, "one-shot HSE06 against r²SCAN+rVV10": {"on_each_member's_sign": {"agree": 1, "disagree": 1}, "on_each_pair's_order": {"agree": 1, "disagree": 0}, "mean_difference": 1.85, "mean_absolute_difference_as_percent_of_the_mean_size": 31.8, "mean_absolute_difference_in_changes_between_members_as_percent_of_their_mean_size": 31.8}}}, {"quantity": "the energy of the change from the bare film, against free HCl at 0 K, in eV for each (HCl taken up)", "methods_and_checks": ["Single points, in VASP unless another code is named, on r²SCAN+rVV10 structures that the learned potential PET-MAD searched, at 0 K with static nuclei. One-shot HSE06 is HSE06's energy and levels on r²SCAN+rVV10's orbitals, without self-consistency. It hasn't been checked against measurements. A search with twice the effort, from another seed, found a lower form, by over 0.02 J/m², in 3 of 34 films with an ending or moved ions that keep their phase. The largest gain was 0.09 J/m², or 8% of their mean surface energy. The records give the forms so found, but a film with no such start may have missed as much."], "members": [{"member": "n = 1", "note": "The bare film that its change counts from is only metastable, 0.30 J/m² over one that has left the phase, in r²SCAN+rVV10.", "r²SCAN+rVV10": -2.792, "r²SCAN": -2.62, "PBEsol": -2.487, "LDA": -2.922, "one-shot HSE06": -2.58}, {"member": "n = 3", "note": "The bare film that its change counts from is only metastable, 0.30 J/m² over one that has left the phase, in r²SCAN+rVV10. Some of its molecules are on no cation, and its levels depend on how those are turned, so they aren't compared.", "r²SCAN+rVV10": -1.732, "r²SCAN": -1.531, "PBEsol": -1.546, "LDA": -1.946, "one-shot HSE06": -1.406}], "agreement": {"margin": 0.03, "all methods": {"on_each_member's_sign": {"agree": 2, "disagree": 0}, "on_each_pair's_order": {"agree": 1, "disagree": 0}}, "r²SCAN against r²SCAN+rVV10": {"on_each_member's_sign": {"agree": 2, "disagree": 0}, "on_each_pair's_order": {"agree": 1, "disagree": 0}, "mean_difference": 0.186, "mean_absolute_difference_as_percent_of_the_mean_size": 8.2, "mean_absolute_difference_in_changes_between_members_as_percent_of_their_mean_size": 2.7}, "PBEsol against r²SCAN+rVV10": {"on_each_member's_sign": {"agree": 2, "disagree": 0}, "on_each_pair's_order": {"agree": 1, "disagree": 0}, "mean_difference": 0.245, "mean_absolute_difference_as_percent_of_the_mean_size": 10.9, "mean_absolute_difference_in_changes_between_members_as_percent_of_their_mean_size": 11.2}, "LDA against r²SCAN+rVV10": {"on_each_member's_sign": {"agree": 2, "disagree": 0}, "on_each_pair's_order": {"agree": 1, "disagree": 0}, "mean_difference": -0.172, "mean_absolute_difference_as_percent_of_the_mean_size": 7.6, "mean_absolute_difference_in_changes_between_members_as_percent_of_their_mean_size": 7.9}, "one-shot HSE06 against r²SCAN+rVV10": {"on_each_member's_sign": {"agree": 2, "disagree": 0}, "on_each_pair's_order": {"agree": 1, "disagree": 0}, "mean_difference": 0.269, "mean_absolute_difference_as_percent_of_the_mean_size": 11.9, "mean_absolute_difference_in_changes_between_members_as_percent_of_their_mean_size": 10.8}}}, {"quantity": "the mean surface stress, in N/m", "methods_and_checks": ["Single points, in VASP unless another code is named, on r²SCAN+rVV10 structures that the learned potential PET-MAD searched, at 0 K with static nuclei. One-shot HSE06 is HSE06's energy and levels on r²SCAN+rVV10's orbitals, without self-consistency. It hasn't been checked against measurements. A search with twice the effort, from another seed, found a lower form, by over 0.02 J/m², in 3 of 34 films with an ending or moved ions that keep their phase. The largest gain was 0.09 J/m², or 8% of their mean surface energy. The records give the forms so found, but a film with no such start may have missed as much."], "members": [{"member": "n = 1", "note": "The bare film that its change counts from is only metastable, 0.30 J/m² over one that has left the phase, in r²SCAN+rVV10.", "r²SCAN+rVV10": 0.31}, {"member": "n = 3", "note": "The bare film that its change counts from is only metastable, 0.30 J/m² over one that has left the phase, in r²SCAN+rVV10. Some of its molecules are on no cation, and its levels depend on how those are turned, so they aren't compared.", "r²SCAN+rVV10": -0.5}]}]}